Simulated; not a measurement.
{"formula": "Ra3Ge2B6O16", "space_group": "P-1", "property": "orbital make-up of the electronic states", "method": {"name": "r²SCAN, with Löwdin's projections of the states", "program": "our DFT code", "known_error": "In our tests on 61 crystals, our DFT code and VASP agreed within 0.05 eV on a centre and 1 point on a share nine times in ten, but another choice of orbitals often changes a share by 10 to 60% of itself, and typically moves a centre by 0.1 eV, or by 0.3 for an early metal's d and 0.7 for a metal's p."}, "notes": ["Our DFT code projects the states on free atoms' orbitals, made orthogonal by Löwdin's method, and our own script averages over energy, so counts and shares are approximate.", "A shell's centre is the mean energy of the middle 80% of its filled states, over all its element's atoms, and its marks are the means around their 10% and 90% points. Its count includes its share of the bonds, so a formally empty shell has one too.", "What a shell has below the lowest energy that is counted, as in the 2s bands of N, O and F, is left out, so its count can be short.", "Energies are from the valence-band top, and states are counted down to −12 eV, or −17 for Ge 4s. A shell may have gaps between its marks, so its centre is a mean and needn't be a level. Weight in a distant band can pull a mark far out, and the centre too.", "The shares of the highest filled and the lowest empty state are means over any states that are degenerate with them. Those within 0.3 eV can differ, since a flatter band nearby can outweigh that state.", "The empty d shell of Ra is projected on for the shares, and not for the counts.", "The d shell of Ra is wide enough to take in part of the neighbours' states, so its weight in the filled states can be too high.", "The values leave out spin–orbit coupling.", "The remaining notes are on the crystal's structure and ground state.", "Nearly all the compounds of Ra from which the hull is built are copies of like elements' compounds, so a missing competing phase is likelier than usual.", "The gap in r²SCAN is typically 20 to 30% too narrow, by our tests."], "caution": "Some of these results are doubtful; see the notes after them.", "values": {"filled_shells": {"Ge 4s": {"electrons_per_atom": 0.6, "centre_eV": -8.34, "lower_mark_eV": -9.6, "upper_mark_eV": -5.0}, "Ge 4p": {"electrons_per_atom": 1.0, "centre_eV": -5.03, "lower_mark_eV": -7.7, "upper_mark_eV": -2.3}, "B 2p": {"electrons_per_atom": 1.1, "centre_eV": -5.34, "lower_mark_eV": -8.1, "upper_mark_eV": -2.6}, "O 2p": {"electrons_per_atom": 5.0, "centre_eV": -2.98, "lower_mark_eV": -7.3, "upper_mark_eV": -0.7}}, "shares_within_0.3_eV_of_the_valence_band_top_percent": {"O 2p": 93, "Ra 6d": 3, "the rest": 3}, "shares_within_0.3_eV_of_the_conduction_band_bottom_percent": {"Ge 4s": 19, "O 2p": 15, "Ra 6d": 6, "B 2p": 3, "Ge 4p": 1, "the rest": 56}, "shares_of_the_highest_filled_state_percent": {"O 2p": 94, "Ra 6d": 1, "the rest": 4}, "shares_of_the_lowest_empty_state_percent": {"Ge 4s": 17, "O 2p": 12, "Ra 6d": 5, "B 2p": 2, "the rest": 63}}, "structure": {"cell": {"a": 5.152, "b": 7.794, "c": 8.748, "alpha": 77.66, "beta": 77.56, "gamma": 87.91}, "sites": [["Ra", "1a", 0, 0, 0], ["Ra", "2i", 0.1233, 0.5747, 0.7344], ["Ge", "2i", 0.26, 0.1657, 0.561], ["B", "2i", 0.3206, 0.7646, 0.2912], ["B", "2i", 0.4685, 0.2997, 0.9777], ["B", "2i", 0.4752, 0.0944, 0.2508], ["O", "2i", 0.0387, 0.7284, 0.3826], ["O", "2i", 0.2071, 0.3237, 0.9958], ["O", "2i", 0.2768, 0.1796, 0.3576], ["O", "2i", 0.2868, 0.954, 0.6735], ["O", "2i", 0.3552, 0.6515, 0.172], ["O", "2i", 0.3736, 0.9456, 0.2069], ["O", "2i", 0.4108, 0.7752, 0.8956], ["O", "2i", 0.4941, 0.7028, 0.4081]], "relaxed_in": "r²SCAN", "starting_structure": "a guess, made by putting other elements into another crystal's structure, with its cell estimated from like compounds, by learned potentials and a fit to DFT's volumes"}, "ground_state": {"method": "r²SCAN", "program": "our DFT code", "energy_above_hull_meV_per_atom": 0, "magnetic_order": "none"}, "notes_on_the_results": {"notes": ["The rest of the states lies in shells that aren't named, such as most elements' outer s, or in no orbital, as between the atoms. At the conduction-band bottom it is so large that the named shells are a poor description. Most metals' empty p shells aren't projected on, so their neighbours' counts and shares take in part of that weight."]}, "run_times": {"this_property": ["Our DFT code, r²SCAN single point with density of states, 2 runs (27 atoms, 60 k-points, 616-point k-mesh for the density of states): 65 to 71 s each on 16 vCPUs (AMD EPYC).", "Of these, the runs added for the analysis of the shells (methods run: r²SCAN) used 19 vCPU-minutes.", "Of these, the runs added for the analysis of the band edges (methods run: r²SCAN) used 17 vCPU-minutes.", "A calculation may also rest on runs that weren't added for it."]}}